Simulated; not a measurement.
{"material": "amorphous Si₆₄Al₃₆ oxynitride with 27% N", "family": "silicate, aluminate and oxynitride glasses", "design": {"Al": 36, "Mg": 0, "Sr": 0, "La": 0, "Y": 0, "Sc": 0, "Ta": 0, "Ti": 0, "nitrogen": 27}, "nominal_atomic_percent": {"Si": 24.58, "Al": 13.83, "O": 44.96, "N": 16.63}, "method": "One small cell of this glass, which a learned potential quenched from the melt. r²SCAN in the DFT code relaxed the atoms without spin, in a cell whose volume the potential had set, and HSE06 was run on the result. A gap lies between a cell's highest filled and lowest empty levels at Γ, so tail and defect states count. The formation energy is from the elements' crystals and O₂ and N₂ molecules, with no correction. The quench is many orders of magnitude faster than any real melt's, and the glass has no hydrogen or pores, so a deposited film may be denser or lighter. This composition may crystallise, unmix or lose nitrogen when it is really melted.", "check_against_measurements": "None of these values has been checked against measurements.", "atoms_in_the_cell": {"Al": 11, "N": 13, "O": 37, "Si": 20}, "shows_crystalline_order": false, "formation_energy_ev_per_atom": -2.45, "r2scan_gap_ev": 3.594, "hse06_gap_ev": 4.526, "relaxation": {"converged": true, "steps": 4, "energy_change_ev": -0.066, "largest_force_left_ev_per_angstrom": 0.054}, "structure_from_the_learned_potential": {"cubic_cell_side_angstrom": 10.051, "positions_angstrom": {"Al": [[1.912, 9.61, 8.385], [3.059, 2.139, 7.244], [0.349, 4.342, 1.629], [3.369, 7.854, 2.006], [3.123, 5.948, 6.777], [1.877, 8.783, 4.056], [7.792, 2.747, 5.791], [5.426, 4.885, 4.904], [9.854, 3.464, 7.539], [6.836, 4.681, 0.979], [0.122, 4.713, 4.504]], "N": [[7.409, 9.443, 0.896], [6.124, 4.987, 9.271], [4.53, 2.622, 8.3], [3.201, 9.843, 4.761], [6.052, 6.653, 4.582], [9.738, 0.578, 2.267], [1.378, 0.555, 9.884], [8.426, 1.009, 6.291], [0.181, 8.878, 4.766], [7.854, 8.371, 3.258], [9.177, 2.125, 8.696], [8.145, 6.987, 9.484], [3.648, 0.219, 7.632]], "O": [[4.693, 1.76, 3.431], [0.395, 1.455, 4.832], [8.679, 9.471, 8.556], [1.484, 2.698, 7.995], [8.041, 7.972, 5.894], [4.868, 0.23, 0.068], [9.867, 3.325, 3.149], [6.285, 6.812, 7.327], [4.03, 4.85, 3.832], [6.856, 3.5, 7.055], [1.809, 7.996, 8.963], [3.331, 7.671, 6.417], [3.131, 6.71, 0.784], [9.897, 8.537, 0.731], [2.11, 1.759, 3.087], [7.225, 1.096, 3.118], [2.022, 9.085, 2.164], [1.382, 5.069, 2.976], [5.658, 7.838, 9.604], [6.327, 3.259, 1.829], [9.553, 5.006, 8.231], [5.158, 8.366, 2.108], [9.369, 3.738, 5.82], [8.713, 4.75, 0.857], [1.936, 5.386, 5.409], [4.664, 4.848, 6.625], [6.571, 0.856, 8.291], [5.546, 8.992, 6.011], [0.922, 0.04, 7.035], [6.555, 6.113, 1.958], [0.904, 3.092, 0.587], [6.559, 3.34, 4.478], [3.153, 2.402, 5.535], [2.782, 7.217, 3.591], [2.62, 5.604, 8.388], [0.729, 5.904, 0.274], [9.357, 6.239, 4.302]], "Si": [[3.291, 1.442, 4.232], [6.494, 7.279, 3.038], [0.685, 2.045, 9.44], [6.524, 6.619, 8.912], [0.468, 1.786, 3.267], [5.782, 9.043, 0.626], [9.262, 5.7, 9.626], [8.531, 8.61, 9.905], [9.942, 0.237, 5.802], [4.983, 0.99, 8.618], [2.622, 5.59, 3.897], [8.943, 7.791, 4.538], [3.922, 9.188, 6.194], [8.092, 9.924, 2.434], [6.459, 7.633, 5.946], [8.199, 0.888, 7.996], [0.8, 9.774, 1.208], [2.131, 6.561, 9.585], [5.563, 3.968, 7.929], [6.163, 2.356, 3.13]]}}, "structure_relaxed_by_dft": {"cubic_cell_side_angstrom": 10.051, "positions_angstrom": {"Al": [[1.89, 9.615, 8.372], [3.06, 2.137, 7.261], [0.349, 4.339, 1.618], [3.373, 7.867, 2.004], [3.124, 5.956, 6.78], [1.867, 8.789, 4.076], [7.789, 2.737, 5.791], [5.436, 4.884, 4.906], [9.854, 3.449, 7.545], [6.824, 4.669, 0.969], [0.122, 4.721, 4.521]], "N": [[7.412, 9.432, 0.893], [6.139, 4.988, 9.256], [4.543, 2.617, 8.304], [3.189, 9.849, 4.768], [6.07, 6.65, 4.582], [9.748, 0.577, 2.269], [1.356, 0.545, 9.877], [8.412, 1.004, 6.306], [0.178, 8.874, 4.783], [7.859, 8.38, 3.278], [9.171, 2.128, 8.707], [8.164, 6.983, 9.462], [3.644, 0.222, 7.624]], "O": [[4.691, 1.766, 3.45], [0.365, 1.461, 4.824], [8.704, 9.479, 8.574], [1.484, 2.699, 8.016], [8.048, 7.963, 5.915], [4.851, 0.214, 0.078], [9.851, 3.331, 3.141], [6.273, 6.819, 7.32], [4.04, 4.859, 3.836], [6.855, 3.499, 7.051], [1.772, 7.992, 8.922], [3.332, 7.67, 6.414], [3.132, 6.746, 0.76], [9.893, 8.52, 0.76], [2.101, 1.77, 3.097], [7.221, 1.093, 3.115], [2.016, 9.085, 2.167], [1.386, 5.065, 2.977], [5.683, 7.84, 9.585], [6.314, 3.244, 1.817], [9.556, 4.997, 8.227], [5.16, 8.361, 2.087], [9.368, 3.735, 5.824], [8.716, 4.739, 0.84], [1.943, 5.39, 5.4], [4.666, 4.844, 6.625], [6.567, 0.831, 8.312], [5.549, 9.004, 6.011], [0.918, 0.079, 7.025], [6.582, 6.11, 1.956], [0.922, 3.095, 0.593], [6.566, 3.339, 4.47], [3.149, 2.399, 5.546], [2.781, 7.214, 3.585], [2.625, 5.605, 8.388], [0.728, 5.908, 0.269], [9.35, 6.239, 4.288]], "Si": [[3.283, 1.447, 4.239], [6.516, 7.274, 3.036], [0.68, 2.045, 9.448], [6.545, 6.617, 8.896], [0.463, 1.8, 3.266], [5.784, 9.039, 0.614], [9.269, 5.689, 9.616], [8.544, 8.598, 9.906], [9.927, 0.254, 5.807], [4.983, 0.982, 8.626], [2.627, 5.582, 3.894], [8.944, 7.791, 4.558], [3.925, 9.188, 6.194], [8.095, 9.92, 2.432], [6.463, 7.651, 5.951], [8.194, 0.888, 8.019], [0.802, 9.771, 1.201], [2.118, 6.575, 9.568], [5.565, 3.966, 7.926], [6.161, 2.351, 3.126]]}}, "run_times": ["a learned potential's quench at 7 K/ps in LAMMPS, 4 melts to a run, 4 runs (401 atoms): 4,403 to 4,425 s each on 4 vCPUs (AMD EPYC).", "a learned potential's quench of 6 small cells in LAMMPS (78 atoms): 207 s on 4 vCPUs (AMD EPYC).", "r²SCAN relaxation, 6 runs (78 to 81 atoms): 16 to 38 s each on 16 vCPUs (AMD EPYC).", "r²SCAN single point, 6 runs (78 to 81 atoms): 5 to 12 s each on 16 vCPUs (AMD EPYC, Intel Xeon).", "HSE06 single point, 6 runs (78 to 81 atoms): 13 to 24 s each on 16 vCPUs (AMD EPYC, Intel Xeon)."]}